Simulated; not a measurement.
{"series": "Diffusion of P in place of Al, with one Al vacancy, along grain boundaries of Al3Sc (L12)", "what_changes": "the boundary", "about": "These values are gathered from the members' own records, and the series may have further members that aren't given here. A pair of members is compared in the methods that have both. The methods disagree on it if two put it in opposite orders, each by more than any stated margin, and it's otherwise too close to tell if one is within that margin. Signs are counted likewise. A percentage is null where the mean size is within the margin. Agreement between methods doesn't show that they're right.", "quantities": [{"quantity": "migration barrier in the easiest direction, in eV", "methods_and_checks": ["r²SCAN forms and saddles in the DFT code, from a learned potential's search, with the other methods as single points on those structures, scaled to their own lattices. They're at 0 K, with one defect in a small periodic cell. Each migration barrier counts from the lowest state in its own cell, so a boundary that binds the mover can have a higher one than the crystal and still carry more. A migration barrier leaves out the cost of forming the defect. Antisites weren't sought beside a guest, while one of the host's own defects stands for any small group that was found with that atom less or more. Too few measurements could be compared to pass or fail our migration barriers in conducting compounds. The mean error of r²SCAN was 1.56 eV for 3 loosely measured activation energies of guests in films of TiN (205% of their size, with all of ours too high). Such measurements disagree widely, and a film may have open gaps between its grains."], "members": [{"member": "Σ11 (113)[1-10] symmetric tilt boundary", "note": "At the boundary a lone Al vacancy's lowest form has antisites in r²SCAN. Those weren't sought systematically beside the guest, so the pair may be only metastable, and its values don't compare with that vacancy's.", "r²SCAN": 1.45, "PBEsol": 1.39, "RPBE": 1.27}, {"member": "Σ5 (210)[001] symmetric tilt boundary", "r²SCAN": 1.15, "PBEsol": 1.04, "RPBE": 0.97}, {"member": "Σ3 (112)[1-10] symmetric tilt boundary", "r²SCAN": 1.45, "PBEsol": 1.4, "RPBE": 1.26}, {"member": "Σ5 (310)[001] symmetric tilt boundary", "r²SCAN": 1.87, "PBEsol": 1.8, "RPBE": 1.62}], "agreement": {"margin": 0.05, "all methods": {"on_each_member's_sign": {"agree": 4, "disagree": 0}, "on_each_pair's_order": {"agree": 5, "disagree": 0, "too_close_to_tell": 1}}, "PBEsol against r²SCAN": {"on_each_member's_sign": {"agree": 4, "disagree": 0}, "on_each_pair's_order": {"agree": 5, "disagree": 0, "too_close_to_tell": 1}, "mean_difference": -0.0725, "mean_absolute_difference_as_percent_of_the_mean_size": 4.9, "mean_absolute_difference_in_changes_between_members_as_percent_of_their_mean_size": 8.8}, "RPBE against r²SCAN": {"on_each_member's_sign": {"agree": 4, "disagree": 0}, "on_each_pair's_order": {"agree": 5, "disagree": 0, "too_close_to_tell": 1}, "mean_difference": -0.2, "mean_absolute_difference_as_percent_of_the_mean_size": 13.5, "mean_absolute_difference_in_changes_between_members_as_percent_of_their_mean_size": 10.2}}}, {"quantity": "segregation energy of the lowest state, in eV (negative where it's bound)", "methods_and_checks": ["r²SCAN forms and saddles in the DFT code, from a learned potential's search, with the other methods as single points on those structures, scaled to their own lattices. They're at 0 K, with one defect in a small periodic cell. Each migration barrier counts from the lowest state in its own cell, so a boundary that binds the mover can have a higher one than the crystal and still carry more. A migration barrier leaves out the cost of forming the defect. Antisites weren't sought beside a guest, while one of the host's own defects stands for any small group that was found with that atom less or more. Too few measurements could be compared to pass or fail our migration barriers in conducting compounds. The mean error of r²SCAN was 1.56 eV for 3 loosely measured activation energies of guests in films of TiN (205% of their size, with all of ours too high). Such measurements disagree widely, and a film may have open gaps between its grains. "], "members": [{"member": "Σ11 (113)[1-10] symmetric tilt boundary", "note": "At the boundary a lone Al vacancy's lowest form has antisites in r²SCAN. Those weren't sought systematically beside the guest, so the pair may be only metastable, and its values don't compare with that vacancy's.", "r²SCAN": -0.65, "PBEsol": -0.57, "RPBE": -0.56}, {"member": "Σ5 (210)[001] symmetric tilt boundary", "r²SCAN": -1.68, "PBEsol": -1.63, "RPBE": -1.5}, {"member": "Σ3 (112)[1-10] symmetric tilt boundary", "r²SCAN": -1.55, "PBEsol": -1.42, "RPBE": -1.29}, {"member": "Σ5 (310)[001] symmetric tilt boundary", "r²SCAN": -2.1, "PBEsol": -1.96, "RPBE": -1.81}], "agreement": {"margin": 0.05, "all methods": {"on_each_member's_sign": {"agree": 4, "disagree": 0}, "on_each_pair's_order": {"agree": 6, "disagree": 0}}, "PBEsol against r²SCAN": {"on_each_member's_sign": {"agree": 4, "disagree": 0}, "on_each_pair's_order": {"agree": 6, "disagree": 0}, "mean_difference": 0.1, "mean_absolute_difference_as_percent_of_the_mean_size": 6.7, "mean_absolute_difference_in_changes_between_members_as_percent_of_their_mean_size": 7.1}, "RPBE against r²SCAN": {"on_each_member's_sign": {"agree": 4, "disagree": 0}, "on_each_pair's_order": {"agree": 6, "disagree": 0}, "mean_difference": 0.205, "mean_absolute_difference_as_percent_of_the_mean_size": 13.7, "mean_absolute_difference_in_changes_between_members_as_percent_of_their_mean_size": 15.2}}}, {"quantity": "migration barrier in the easiest direction less the perfect crystal's, in eV", "methods_and_checks": ["r²SCAN forms and saddles in the DFT code, from a learned potential's search, with the other methods as single points on those structures, scaled to their own lattices. They're at 0 K, with one defect in a small periodic cell. Each migration barrier counts from the lowest state in its own cell, so a boundary that binds the mover can have a higher one than the crystal and still carry more. A migration barrier leaves out the cost of forming the defect. Antisites weren't sought beside a guest, while one of the host's own defects stands for any small group that was found with that atom less or more. Too few measurements could be compared to pass or fail our migration barriers in conducting compounds. The mean error of r²SCAN was 1.56 eV for 3 loosely measured activation energies of guests in films of TiN (205% of their size, with all of ours too high). Such measurements disagree widely, and a film may have open gaps between its grains."], "members": [{"member": "Σ11 (113)[1-10] symmetric tilt boundary", "note": "At the boundary a lone Al vacancy's lowest form has antisites in r²SCAN. Those weren't sought systematically beside the guest, so the pair may be only metastable, and its values don't compare with that vacancy's.", "r²SCAN": 0.16, "PBEsol": 0.24, "RPBE": 0.19}, {"member": "Σ5 (210)[001] symmetric tilt boundary", "r²SCAN": -0.14, "PBEsol": -0.1, "RPBE": -0.11}, {"member": "Σ3 (112)[1-10] symmetric tilt boundary", "r²SCAN": 0.16, "PBEsol": 0.26, "RPBE": 0.18}, {"member": "Σ5 (310)[001] symmetric tilt boundary", "r²SCAN": 0.58, "PBEsol": 0.66, "RPBE": 0.54}], "agreement": {"margin": 0.05, "all methods": {"on_each_member's_sign": {"agree": 4, "disagree": 0}, "on_each_pair's_order": {"agree": 5, "disagree": 0, "too_close_to_tell": 1}}, "PBEsol against r²SCAN": {"on_each_member's_sign": {"agree": 4, "disagree": 0}, "on_each_pair's_order": {"agree": 5, "disagree": 0, "too_close_to_tell": 1}, "mean_difference": 0.075, "mean_absolute_difference_as_percent_of_the_mean_size": 28.8, "mean_absolute_difference_in_changes_between_members_as_percent_of_their_mean_size": 8.3}, "RPBE against r²SCAN": {"on_each_member's_sign": {"agree": 4, "disagree": 0}, "on_each_pair's_order": {"agree": 5, "disagree": 0, "too_close_to_tell": 1}, "mean_difference": 0.01, "mean_absolute_difference_as_percent_of_the_mean_size": 11.5, "mean_absolute_difference_in_changes_between_members_as_percent_of_their_mean_size": 10.2}}}, {"quantity": "activation energy of that mover's dilute flux in the easiest direction less the perfect crystal's, in eV (with the segregation energy counted)", "methods_and_checks": ["r²SCAN forms and saddles in the DFT code, from a learned potential's search, with the other methods as single points on those structures, scaled to their own lattices. They're at 0 K, with one defect in a small periodic cell. Each migration barrier counts from the lowest state in its own cell, so a boundary that binds the mover can have a higher one than the crystal and still carry more. A migration barrier leaves out the cost of forming the defect. Antisites weren't sought beside a guest, while one of the host's own defects stands for any small group that was found with that atom less or more. Too few measurements could be compared to pass or fail our migration barriers in conducting compounds. The mean error of r²SCAN was 1.56 eV for 3 loosely measured activation energies of guests in films of TiN (205% of their size, with all of ours too high). Such measurements disagree widely, and a film may have open gaps between its grains. "], "members": [{"member": "Σ11 (113)[1-10] symmetric tilt boundary", "note": "At the boundary a lone Al vacancy's lowest form has antisites in r²SCAN. Those weren't sought systematically beside the guest, so the pair may be only metastable, and its values don't compare with that vacancy's.", "r²SCAN": -0.49, "PBEsol": -0.33, "RPBE": -0.37}, {"member": "Σ5 (210)[001] symmetric tilt boundary", "r²SCAN": -1.81, "PBEsol": -1.73, "RPBE": -1.62}, {"member": "Σ3 (112)[1-10] symmetric tilt boundary", "r²SCAN": -1.39, "PBEsol": -1.16, "RPBE": -1.11}, {"member": "Σ5 (310)[001] symmetric tilt boundary", "r²SCAN": -1.52, "PBEsol": -1.3, "RPBE": -1.27}], "agreement": {"margin": 0.05, "all methods": {"on_each_member's_sign": {"agree": 4, "disagree": 0}, "on_each_pair's_order": {"agree": 6, "disagree": 0}}, "PBEsol against r²SCAN": {"on_each_member's_sign": {"agree": 4, "disagree": 0}, "on_each_pair's_order": {"agree": 6, "disagree": 0}, "mean_difference": 0.172, "mean_absolute_difference_as_percent_of_the_mean_size": 13.2, "mean_absolute_difference_in_changes_between_members_as_percent_of_their_mean_size": 12.5}, "RPBE against r²SCAN": {"on_each_member's_sign": {"agree": 4, "disagree": 0}, "on_each_pair's_order": {"agree": 6, "disagree": 0}, "mean_difference": 0.21, "mean_absolute_difference_as_percent_of_the_mean_size": 16.1, "mean_absolute_difference_in_changes_between_members_as_percent_of_their_mean_size": 13.2}}}]}